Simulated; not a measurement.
{"formula": "Na3Cu3As2", "space_group": "R-3m", "property": "Bader charges", "method": {"name": "r²SCAN, with Bader's analysis of the density", "program": "our DFT code", "known_error": "In our tests on over 100 crystals, our DFT code's and VASP's mean charges of an element differed by 0.01 e in the median, and by about 0.3 e at most, in perchlorates, where our DFT code's match a calculation with all the electrons."}, "notes": ["A Bader charge is not an oxidation state: in a salt it's usually smaller, and in an alloy it also counts how the atoms share the space.", "Our own script averages the atoms' charges, and gives any maximum of the density on a bond between two like atoms of a non-metal or metalloid to those atoms."], "caution": "The crystal's structure or ground state is in some doubt; see the notes after the results.", "values": {"mean_charges_e": {"Na": 0.83, "Cu": -0.07, "As": -1.14}, "mean_basin_volumes_Å3": {"Na": 9.9, "Cu": 18.3, "As": 35.0}}, "structure": {"cell": {"a": 5.209, "c": 19.732}, "sites": [["Na", "3a", 0, 0, 0], ["Na", "6c", 0, 0, 0.4104], ["Cu", "9d", 0.5, 0, 0.5], ["As", "6c", 0, 0, 0.2581]], "relaxed_in": "r²SCAN", "starting_structure": "a guess, made by putting other elements into another crystal's structure, and relaxing or resizing it with learned potentials"}, "ground_state": {"method": "r²SCAN", "program": "our DFT code", "energy_above_hull_meV_per_atom": 0, "magnetic_order": "none"}, "notes_on_the_results": {"notes": ["The remaining notes are on the crystal's structure and ground state.", "In r²SCAN, a gap as narrow as this crystal's is often half the real one, or less."]}, "run_times": {"this_property": ["Our DFT code, r²SCAN single point with Bader charges (8 atoms, 245 k-points): 20 s on 4 vCPUs (Intel Xeon)."]}}